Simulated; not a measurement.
{"formula": "RaAlH5", "space_group": "Pna2_1", "property": "orbital make-up of the electronic states", "method": {"name": "r²SCAN, with Löwdin's projections of the states", "program": "our DFT code", "known_error": "In our tests on 61 crystals, our DFT code and VASP agreed within 0.05 eV on a centre and 1 point on a share nine times in ten, but another choice of orbitals often changes a share by 10 to 60% of itself, and typically moves a centre by 0.1 eV, or by 0.3 for an early metal's d and 0.7 for a metal's p."}, "notes": ["Our DFT code projects the states on free atoms' orbitals, made orthogonal by Löwdin's method, and our own script averages over energy, so counts and shares are approximate.", "A shell's centre is the mean energy of the middle 80% of its filled states, over all its element's atoms, and its marks are the means around their 10% and 90% points. Its count includes its share of the bonds, so a formally empty shell has one too.", "Energies are from the valence-band top, and states are counted down to −12 eV, or −17 for Al 3p. A shell may have gaps between its marks, so its centre is a mean and needn't be a level. Weight in a distant band can pull a mark far out, and the centre too.", "The shares of the highest filled and the lowest empty state are means over any states that are degenerate with them. Those within 0.3 eV can differ, since a flatter band nearby can outweigh that state.", "The rest of the states lies in shells that aren't named, such as most elements' outer s, or in no orbital, as between the atoms. Most metals' empty p shells aren't projected on, so their neighbours' counts and shares take in part of that weight.", "The empty d shell of Ra is projected on for the shares, and not for the counts.", "The d shell of Ra is wide enough to take in part of the neighbours' states, so its weight in the filled states can be too high.", "The values leave out spin–orbit coupling.", "The remaining notes are on the crystal's structure and ground state.", "Rough estimates, from structures that learned potentials relaxed, put some other structures of this formula higher, and DFT didn't calculate them.", "Nearly all the compounds of Ra from which the hull is built are copies of like elements' compounds, so a missing competing phase is likelier than usual.", "The gap in r²SCAN is typically 20 to 30% too narrow, by our tests."], "values": {"filled_shells": {"Al 3p": {"electrons_per_atom": 2.1, "centre_eV": -3.26, "lower_mark_eV": -6.9, "upper_mark_eV": -2.0}, "H 1s": {"electrons_per_atom": 1.4, "centre_eV": -2.72, "lower_mark_eV": -6.7, "upper_mark_eV": -0.7}}, "shares_within_0.3_eV_of_the_valence_band_top_percent": {"H 1s": 90, "Ra 6d": 5, "Al 3p": 1, "the rest": 4}, "shares_within_0.3_eV_of_the_conduction_band_bottom_percent": {"Ra 6d": 60, "Al 3p": 11, "H 1s": 5, "the rest": 24}, "shares_of_the_highest_filled_state_percent": {"H 1s": 93, "Ra 6d": 3, "Al 3p": 1, "the rest": 3}, "shares_of_the_lowest_empty_state_percent": {"Ra 6d": 54, "Al 3p": 8, "H 1s": 4, "the rest": 34}}, "structure": {"cell": {"a": 9.403, "b": 7.2, "c": 5.186}, "sites": [["Ra", "4a", 0.1871, 0.1516, 0], ["Al", "4a", 0.0405, 0.6534, 0.0193], ["H", "4a", 0.0067, 0.5407, 0.3247], ["H", "4a", 0.0777, 0.7901, 0.7564], ["H", "4a", 0.0834, 0.8329, 0.2277], ["H", "4a", 0.1364, 0.3023, 0.5156], ["H", "4a", 0.2027, 0.5472, 0.0279]], "relaxed_in": "r²SCAN", "starting_structure": "a guess, made by putting other elements into another crystal's structure, with its cell estimated from like compounds, by learned potentials and a fit to DFT's volumes"}, "ground_state": {"method": "r²SCAN", "program": "our DFT code", "energy_above_hull_meV_per_atom": 0, "magnetic_order": "none"}, "run_times": {"this_property": ["Our DFT code, r²SCAN single point with density of states, 2 runs (28 atoms, 60 k-points, 528-point k-mesh for the density of states): 74 s to 2.2 min each on 16 vCPUs (Intel Xeon).", "Of these, the runs added for the analysis of the shells (methods run: r²SCAN) used 35 vCPU-minutes.", "Of these, the runs added for the analysis of the band edges (methods run: r²SCAN) used 20 vCPU-minutes.", "A calculation may also rest on runs that weren't added for it."]}}